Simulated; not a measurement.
{"material": "P-3m1 TiS₂(0001) on Ia-3 Lu₂O₃(110)", "family": "junctions of semiconductors and insulators", "design": {"substrate": "Lu2O3", "film": "TiS2", "fit": 1}, "method": "One abrupt interface between two stoichiometric slabs in vacuum, at 0 K, with the film strained to the substrate. Indices are on the axes of each space group's standard setting. Each crystal was relaxed beforehand in r²SCAN+rVV10 in VASP. The learned potential PET-MAD ranked its faces and endings, and with D3 chose the arrangement, and but for magnetic metals and some other magnets set the film's thinning and inner displacements and each slab's far face, which DFT holds as they are. r²SCAN+rVV10 in our DFT code (PAW, 480 eV, dipole correction) relaxed up to 6 Å on each side of the interface, and the same atoms of each slab alone, for up to three pairs of endings. The values are those of the pair with the highest work of separation less the cost of its two cuts, which is the potential's less what the bare slabs gain in DFT. Band edges are those of the unstrained bulk crystals in HSE06, plus any spin–orbit shift from r²SCAN in VASP, lined up by the atoms' potentials in each slab's middle, and followed to the interface along any field there.", "check_against_measurements": {"summary": "The valence offsets were compared with published measurements on 103 pairs, whatever face was measured, and the conduction offsets on 40, many of them derived from measured gaps. They were 0.91 and 0.93 eV off (root mean square). Half of the valence offsets were within 0.38 eV, but 19 missed by over 1 eV, and the worst by 3.9 eV. Sorted afterwards, those with a face that is said to be made neutral by a partly filled plane, or with a warning of a field, did no better than predicting no change, and those with a gap of over 6 eV were about 1.2 eV off. The work and the dipole are unchecked. About a fifth of the library was added after this comparison: most of its magnets, ordered alloys and semimetals, every crystal of over 24 atoms, and those with Pr, Nd or a noble gas.", "properties": {"valence offset": {"bar": "missed, with a mean error in a change of 0.92 eV, against a bar of 0.35 and 1.76 for predicting no change", "least_change_taken_as_resolved": "0.95 eV"}, "conduction offset": {"bar": "missed, with a mean error in a change of 0.70 eV, against a bar of 0.35 and 1.42 for predicting no change", "least_change_taken_as_resolved": "0.95 eV"}}}, "warnings": ["The 4f electrons of Lu are held in the core, as for a trivalent atom, by pslibrary's PAW files with an added f projector that was set by agreement with VASP.", "Only those faces of Lu₂O₃ that have small cells were tried, so it may have one of lower energy.", "Nothing tests how far the two crystals would react in time, or whether this interface could be grown. Other faces, endings or oxygen contents can give very different values."], "caution": "Some of these results are doubtful; see the notes after them.", "substrate": {"formula": "Lu2O3", "space_group": "Ia-3", "face": "(110)", "cells_in_the_ending": 1, "outer_planes_before_relaxing": "Lu₃O₃, LuO₃ at 0.4 Å, LuO₃ at 1.8 Å, Lu₃O₂ at 2.2 Å", "on_the_relaxed_bare_face": "each element's outermost atom lies at a depth of 0.0 Å for O and 0.1 Å for Lu", "hse06_gap_eV": 5.72, "r2scan_rvv10_gap_without_spin_orbit_coupling_eV": 4.64, "spin_orbit_coupling_included": true, "bare_ionisation_energy_eV": 6.0, "bare_electron_affinity_eV": 0.29}, "film": {"formula": "TiS2", "space_group": "P-3m1", "face": "(0001)", "cells_in_the_ending": 1, "outer_planes_before_relaxing": "S, Ti at 1.4 Å, S at 2.8 Å", "on_the_relaxed_bare_face": "each element's outermost atom lies at a depth of 0.0 Å for S and 1.4 Å for Ti", "note": "The lattice lengths are the unstrained crystal's, and the bare levels the strained film's.", "hse06_gap_eV": 0.61, "r2scan_rvv10_gap_without_spin_orbit_coupling_eV": 0.12, "spin_orbit_coupling_included": false, "bare_ionisation_energy_eV": 6.24, "bare_electron_affinity_eV": 5.62}, "fit": "15 cells of TiS₂(0001) on 2 of Lu₂O₃(110), with [4-510] along [1-1-1], in 148.3 Å² and 380 atoms; the film is strained by +0.0% and −2.0% in the plane and +1.2% along its normal", "values": {"valence_offset_eV": 0.71, "conduction_offset_eV": -4.39, "work_of_separation_J_per_m2": 0.54, "shortest_distance_across_A": 2.75, "interface_dipole_eV": 0.95, "alignment": "straddling (type I), with the lower conduction edge in TiS₂ and the higher valence edge in TiS₂"}, "standard_errors": {"valence_offset_eV": 0.02, "conduction_offset_eV": 0.02, "interface_dipole_eV": 0.08, "shortest_distance_across_A": 0.03}, "definitions": {"valence_offset_eV": "The film's valence edge less the substrate's.", "conduction_offset_eV": "The film's conduction edge less the substrate's.", "work_of_separation_J_per_m2": "The energy to part the interface into two relaxed slabs, with the film still strained.", "shortest_distance_across_A": "The shortest distance between an atom of the substrate and one of the film.", "interface_dipole_eV": "How far joining raises the film's levels against the substrate's, from where a common vacuum level puts them.", "standard_errors": "Rough allowances for tied endings, a field in a slab, charge in r²SCAN's bands or a semimetal's gap on the k-mesh. They aren't statistical, and leave out the method's own error."}, "search": ["the learned potential PET-MAD, with D3's dispersion, relaxed 32 placings of 2 pairs of endings, and has a work of separation of 0.90 J/m² for this one", "Lu₂O₃ ends, before relaxing and in one cell of its face, in Lu₃O₃, LuO₃ at 0.4 Å, LuO₃ at 1.8 Å, Lu₃O₂ at 2.2 Å", "TiS₂ ends, before relaxing and in one cell of its face, in S, Ti at 1.4 Å, S at 2.8 Å"], "other_endings": ["in the same DFT with Lu₂O₃ ending in LuO₃, Lu₃O₂ at 0.4 Å, O at 0.6 Å, Lu₃O₃ at 2.0 Å, which ranks 0.01 J/m² behind: valence offset +0.76 eV, conduction offset −4.34 eV, dipole +0.79 eV and work of separation 0.53 J/m², with a bare ionisation energy of 6.21 eV for Lu₂O₃ and S–O nearest across (its joined cell's furthest atom, of O, moved 0.29 Å)", "another pair of endings ties with the first, in this ranking or in the potential's alone, so its values could have come first"], "bonding": "shortest distance across 2.75 Å (S–O, the film's atom first); contacts within 1.17 times their covalent radii and 0.7 Å of both atoms' shortest: S–Lu 6.7 per nm² at 2.81–3.30 Å", "structure": {"cell_A": [[8.868, 0.0, 0.0], [2.956, 16.721, 0.0], [0.0, 0.0, 53.76]], "symbols": "O Lu O O Lu Lu O O Lu O Lu O O O Lu Lu O O O Lu O Lu O O Lu Lu O O Lu O Lu O O O Lu Lu O O O Lu O Lu O O Lu Lu O O Lu O Lu O O O Lu Lu O O O Lu O Lu O O Lu Lu O O Lu O Lu O O O Lu Lu O O O Lu O Lu O O Lu Lu O O Lu O Lu O O O Lu Lu O O O Lu O Lu O O Lu Lu O O Lu O Lu O O O Lu Lu O O O Lu O Lu O O Lu Lu O O Lu O Lu O O O Lu Lu O O O Lu O Lu O O Lu Lu O O Lu O Lu O O O Lu Lu O O O Lu O Lu O O Lu Lu O O Lu O Lu O O O Lu Lu O O O Lu O Lu O O Lu Lu O O Lu O Lu O O O Lu Lu O O O Lu S Ti S S Ti S S Ti S S Ti S S Ti S S Ti S S Ti S S Ti S S Ti S S Ti S S Ti S S Ti S S Ti S S Ti S S Ti S S Ti S S Ti S S Ti S S Ti S S Ti S S Ti S S Ti S S Ti S S Ti S S Ti S S Ti S S Ti S S Ti S S Ti S S Ti S S Ti S S Ti S S Ti S S Ti S S Ti S S Ti S S Ti S S Ti S S Ti S S Ti S S Ti S S Ti S S Ti S S Ti S S Ti S S Ti S S Ti S S Ti S S Ti S S Ti S S Ti S S Ti S S Ti S S Ti S S Ti S S Ti S S Ti S S Ti S S Ti S S Ti S", "substrate_atoms": 200, "positions_from_the_learned_potential_A": [[0.83, 4.13, 7.1], [4.18, 0.21, 7.33], [3.72, 2.29, 7.18], [6.44, 5.72, 7.32], [1.49, 2.15, 7.5], [4.46, 6.32, 7.54], [2.37, 6.75, 7.34], [8.2, 1.87, 7.69], [7.67, 4.03, 7.68], [2.19, 0.01, 7.72], [1.67, 5.17, 8.77], [5.08, 7.59, 9.05], [5.08, 0.77, 9.11], [3.91, 5.05, 9.08], [4.25, 2.89, 9.18], [7.21, 7.02, 9.1], [6.37, 3.28, 9.35], [2.0, 3.0, 9.38], [8.43, 5.22, 9.34], [7.23, 1.23, 9.44], [8.15, 8.26, 10.7], [4.23, 6.41, 10.83], [1.97, 6.21, 10.78], [8.43, 2.23, 10.97], [7.4, 4.19, 11.04], [7.38, 16.72, 11.06], [6.36, 6.13, 11.12], [3.94, 2.16, 11.28], [1.69, 1.96, 11.27], [6.63, 0.07, 11.38], [7.59, 7.18, 12.63], [6.36, 3.13, 12.71], [3.93, 5.41, 12.71], [8.42, 5.08, 12.79], [1.67, 5.5, 12.87], [7.59, 1.32, 12.87], [1.98, 3.36, 12.95], [9.7, 7.59, 13.03], [0.83, 0.77, 13.03], [4.24, 3.27, 13.11], [3.79, 8.36, 14.36], [7.19, 4.32, 14.44], [6.62, 6.5, 14.44], [3.66, 1.77, 14.59], [4.43, 6.27, 14.68], [1.48, 2.09, 14.68], [8.16, 2.41, 14.76], [2.25, 6.04, 14.91], [1.67, 8.22, 14.92], [5.08, 4.18, 15.0], [7.59, 0.91, 16.25], [2.12, 3.41, 16.33], [8.04, 4.95, 16.33], [0.97, 0.82, 16.41], [7.19, 7.04, 16.49], [4.24, 2.86, 16.49], [9.32, 7.46, 16.57], [4.94, 7.13, 16.65], [5.46, 1.05, 16.65], [1.28, 5.36, 16.73], [5.21, 4.09, 17.98], [1.28, 2.23, 18.06], [7.9, 2.05, 18.07], [2.51, 6.41, 18.22], [4.43, -0.0, 18.3], [7.39, 4.18, 18.3], [3.4, 1.95, 18.38], [6.88, 6.31, 18.53], [4.63, 6.13, 18.54], [9.57, 4.27, 18.62], [4.64, 3.0, 19.91], [9.28, 7.3, 19.93], [0.98, 1.19, 19.94], [5.47, 0.88, 20.03], [7.59, 1.33, 20.15], [1.68, 5.49, 20.15], [4.93, 7.55, 20.16], [6.76, 3.44, 20.27], [3.79, 4.95, 20.25], [7.16, 7.45, 20.36], [0.87, 4.13, 21.61], [4.23, 0.1, 21.73], [3.62, 2.27, 21.65], [6.58, 5.95, 21.85], [1.45, 2.04, 22.0], [4.37, 6.28, 22.06], [2.21, 6.56, 22.01], [8.13, 1.83, 22.19], [7.57, 4.06, 22.27], [5.08, 16.67, 22.36], [1.67, 4.94, 23.51], [5.13, 7.65, 23.55], [5.12, 0.76, 23.52], [3.83, 4.86, 23.48], [4.17, 2.8, 23.69], [7.15, 7.0, 23.67], [6.29, 3.2, 23.67], [1.96, 2.86, 23.86], [8.48, 5.4, 23.77], [7.08, 1.19, 23.97], [6.74, 12.49, 7.1], [10.09, 8.57, 7.33], [9.63, 10.65, 7.18], [3.48, 14.08, 7.32], [7.4, 10.51, 7.5], [10.37, 14.68, 7.54], [8.29, 15.11, 7.34], [5.25, 10.23, 7.69], [4.71, 12.39, 7.68], [8.1, 8.37, 7.72], [7.58, 13.53, 8.77], [10.99, 15.95, 9.05], [2.12, 9.13, 9.11], [9.82, 13.41, 9.08], [10.17, 11.25, 9.18], [4.25, 15.38, 9.1], [3.41, 11.64, 9.35], [7.91, 11.36, 9.38], [5.47, 13.58, 9.34], [4.27, 9.59, 9.44], [5.19, 16.62, 10.7], [10.14, 14.77, 10.83], [7.88, 14.57, 10.78], [5.48, 10.59, 10.97], [4.45, 12.55, 11.04], [10.34, 8.36, 11.06], [3.4, 14.49, 11.12], [9.85, 10.52, 11.28], [7.6, 10.32, 11.27], [3.67, 8.43, 11.38], [4.63, 15.54, 12.63], [3.4, 11.49, 12.71], [9.84, 13.77, 12.71], [5.46, 13.44, 12.79], [7.59, 13.86, 12.87], [4.63, 9.68, 12.87], [7.9, 11.72, 12.95], [6.74, 15.96, 13.03], [6.74, 9.13, 13.03], [10.15, 11.63, 13.11], [9.7, 16.72, 14.36], [4.24, 12.68, 14.44], [3.66, 14.86, 14.44], [9.57, 10.13, 14.59], [10.35, 14.63, 14.68], [7.39, 10.45, 14.68], [5.21, 10.77, 14.76], [8.16, 14.4, 14.91], [7.59, 16.58, 14.92], [10.99, 12.55, 15.0], [4.63, 9.27, 16.25], [8.04, 11.77, 16.33], [5.08, 13.31, 16.33], [6.88, 9.18, 16.41], [4.24, 15.4, 16.49], [10.15, 11.22, 16.49], [6.36, 15.82, 16.57], [10.85, 15.49, 16.65], [2.51, 9.41, 16.65], [7.19, 13.72, 16.73], [2.25, 12.45, 17.98], [7.19, 10.59, 18.06], [4.94, 10.41, 18.07], [8.42, 14.77, 18.22], [10.35, 8.36, 18.3], [4.43, 12.54, 18.3], [9.32, 10.31, 18.38], [3.93, 14.68, 18.53], [10.54, 14.49, 18.54], [6.62, 12.63, 18.62], [10.56, 11.37, 19.92], [6.33, 15.66, 19.93], [6.9, 9.57, 19.94], [2.52, 9.25, 20.03], [4.64, 9.7, 20.14], [7.6, 13.85, 20.15], [10.85, 15.9, 20.16], [3.82, 11.82, 20.29], [9.7, 13.32, 20.25], [4.21, 15.79, 20.39], [6.79, 12.5, 21.62], [10.15, 8.47, 21.72], [9.56, 10.65, 21.66], [3.63, 14.33, 21.91], [7.39, 10.43, 22.0], [10.31, 14.68, 22.07], [8.13, 14.92, 22.02], [5.2, 10.19, 22.18], [4.63, 12.44, 22.3], [8.03, 8.33, 22.33], [7.62, 13.32, 23.51], [11.05, 16.06, 23.56], [2.14, 9.11, 23.54], [9.8, 13.23, 23.46], [10.13, 11.18, 23.72], [4.2, 15.38, 23.76], [3.4, 11.54, 23.71], [7.92, 11.24, 23.88], [5.55, 13.78, 23.8], [4.12, 9.51, 23.9], [6.59, 8.72, 46.66], [5.34, 7.23, 45.24], [7.25, 6.85, 43.82], [6.6, 8.68, 40.89], [5.35, 7.19, 39.47], [7.26, 6.82, 38.05], [6.6, 8.68, 35.1], [5.35, 7.19, 33.67], [7.26, 6.82, 32.25], [6.6, 8.64, 29.38], [5.36, 7.13, 27.97], [7.28, 6.81, 26.51], [7.18, 12.06, 46.66], [5.93, 10.57, 45.24], [7.84, 10.19, 43.82], [7.19, 12.03, 40.89], [5.94, 10.54, 39.47], [7.85, 10.16, 38.05], [7.19, 12.03, 35.1], [5.94, 10.54, 33.67], [7.85, 10.16, 32.25], [7.2, 12.05, 29.35], [5.99, 10.53, 27.99], [7.86, 10.1, 26.54], [9.74, 9.83, 46.66], [8.49, 8.34, 45.24], [1.53, 7.96, 43.82], [9.75, 9.8, 40.89], [8.5, 8.31, 39.47], [1.54, 7.93, 38.05], [9.75, 9.8, 35.1], [8.5, 8.31, 33.67], [1.54, 7.93, 32.25], [9.76, 9.79, 29.39], [8.53, 8.29, 27.99], [1.56, 7.89, 26.53], [7.77, 15.4, 46.66], [6.52, 13.92, 45.24], [8.43, 13.53, 43.82], [7.78, 15.37, 40.89], [6.53, 13.88, 39.47], [8.44, 13.5, 38.05], [7.78, 15.37, 35.1], [6.53, 13.88, 33.67], [8.44, 13.5, 32.25], [7.81, 15.34, 29.26], [6.53, 13.84, 27.86], [8.44, 13.45, 26.43], [10.33, 13.17, 46.66], [9.09, 11.69, 45.24], [2.12, 11.3, 43.82], [10.34, 13.14, 40.89], [9.1, 11.65, 39.47], [2.14, 11.27, 38.05], [10.34, 13.14, 35.1], [9.1, 11.65, 33.67], [2.14, 11.27, 32.25], [10.36, 13.13, 29.29], [9.08, 11.6, 27.94], [2.13, 11.21, 26.51], [4.02, 10.94, 46.66], [2.78, 9.46, 45.24], [4.68, 9.07, 43.82], [4.04, 10.91, 40.89], [2.79, 9.42, 39.47], [4.7, 9.04, 38.05], [4.04, 10.91, 35.1], [2.79, 9.42, 33.67], [4.7, 9.04, 32.25], [4.03, 10.9, 29.35], [2.78, 9.37, 27.98], [4.71, 9.02, 26.55], [5.4, 2.03, 46.66], [4.16, 0.54, 45.24], [6.06, 0.16, 43.82], [5.42, 2.0, 40.89], [4.17, 0.5, 39.47], [6.08, 0.13, 38.05], [5.42, 2.0, 35.1], [4.17, 0.5, 33.67], [6.08, 0.13, 32.25], [5.45, 1.94, 29.31], [4.21, 0.47, 27.9], [6.1, 0.08, 26.45], [10.92, 16.52, 46.66], [9.68, 15.03, 45.24], [2.71, 14.65, 43.82], [10.93, 16.49, 40.89], [9.69, 15.0, 39.47], [2.73, 14.62, 38.05], [10.93, 16.49, 35.1], [9.69, 15.0, 33.67], [2.73, 14.62, 32.25], [10.97, 16.44, 29.26], [9.74, 14.94, 27.86], [2.76, 14.54, 26.39], [4.62, 14.29, 46.66], [3.37, 12.8, 45.24], [5.28, 12.42, 43.82], [4.63, 14.26, 40.89], [3.38, 12.77, 39.47], [5.29, 12.39, 38.05], [4.63, 14.26, 35.1], [3.38, 12.77, 33.67], [5.29, 12.39, 32.25], [4.64, 14.26, 29.28], [3.44, 12.72, 27.9], [5.31, 12.31, 26.48], [6.0, 5.37, 46.66], [4.75, 3.88, 45.24], [6.66, 3.5, 43.82], [6.01, 5.34, 40.89], [4.76, 3.85, 39.47], [6.67, 3.47, 38.05], [6.01, 5.34, 35.1], [4.76, 3.85, 33.67], [6.67, 3.47, 32.25], [6.06, 5.3, 29.35], [4.82, 3.84, 27.92], [6.71, 3.46, 26.49], [8.56, 3.14, 46.66], [7.31, 1.65, 45.24], [0.35, 1.27, 43.82], [8.57, 3.11, 40.89], [7.32, 1.62, 39.47], [0.36, 1.24, 38.05], [8.57, 3.11, 35.1], [7.32, 1.62, 33.67], [0.36, 1.24, 32.25], [8.62, 3.05, 29.3], [7.36, 1.59, 27.88], [0.38, 1.23, 26.36], [2.25, 0.91, 46.66], [3.96, 16.15, 45.24], [5.87, 15.76, 43.82], [2.26, 0.88, 40.89], [3.97, 16.11, 39.47], [5.88, 15.73, 38.05], [2.26, 0.88, 35.1], [3.97, 16.11, 33.67], [5.88, 15.73, 32.25], [2.27, 0.83, 29.25], [3.99, 16.07, 27.8], [5.91, 15.71, 26.38], [9.15, 6.49, 46.66], [7.9, 5.0, 45.24], [0.94, 4.62, 43.82], [9.16, 6.46, 40.89], [7.91, 4.96, 39.47], [0.95, 4.59, 38.05], [9.16, 6.46, 35.1], [7.91, 4.96, 33.67], [0.95, 4.59, 32.25], [9.18, 6.4, 29.36], [7.98, 4.9, 27.92], [1.0, 4.58, 26.48], [2.84, 4.26, 46.66], [1.6, 2.77, 45.24], [3.5, 2.39, 43.82], [2.86, 4.23, 40.89], [1.61, 2.73, 39.47], [3.52, 2.36, 38.05], [2.86, 4.23, 35.1], [1.61, 2.73, 33.67], [3.52, 2.36, 32.25], [2.88, 4.16, 29.33], [1.66, 2.71, 27.87], [3.57, 2.33, 26.46], [3.43, 7.6, 46.66], [2.19, 6.11, 45.24], [4.09, 5.73, 43.82], [3.45, 7.57, 40.89], [2.2, 6.08, 39.47], [4.11, 5.7, 38.05], [3.45, 7.57, 35.1], [2.2, 6.08, 33.67], [4.11, 5.7, 32.25], [3.46, 7.54, 29.38], [2.24, 6.05, 27.96], [4.14, 5.69, 26.51]], "relaxed_positions_A": [[0.83, 4.13, 7.1], [4.18, 0.21, 7.33], [3.72, 2.29, 7.18], [6.44, 5.72, 7.32], [1.49, 2.15, 7.5], [4.46, 6.32, 7.54], [2.37, 6.75, 7.34], [8.2, 1.87, 7.69], [7.67, 4.03, 7.68], [2.19, 0.01, 7.72], [1.67, 5.17, 8.77], [5.08, 7.59, 9.05], [5.08, 0.77, 9.11], [3.91, 5.05, 9.08], [4.25, 2.89, 9.18], [7.21, 7.02, 9.1], [6.37, 3.28, 9.35], [2.0, 3.0, 9.38], [8.43, 5.22, 9.34], [7.23, 1.23, 9.44], [8.15, 8.26, 10.7], [4.23, 6.41, 10.83], [1.97, 6.21, 10.78], [8.43, 2.23, 10.97], [7.4, 4.19, 11.04], [7.38, 16.72, 11.06], [6.36, 6.13, 11.12], [3.94, 2.16, 11.28], [1.69, 1.96, 11.27], [6.63, 0.07, 11.38], [7.59, 7.18, 12.63], [6.36, 3.13, 12.71], [3.93, 5.41, 12.71], [8.42, 5.08, 12.79], [1.67, 5.5, 12.87], [7.59, 1.32, 12.87], [1.98, 3.36, 12.95], [9.7, 7.59, 13.03], [0.83, 0.77, 13.03], [4.24, 3.27, 13.11], [3.79, 8.36, 14.36], [7.19, 4.32, 14.44], [6.62, 6.5, 14.44], [3.66, 1.77, 14.59], [4.43, 6.27, 14.68], [1.48, 2.09, 14.68], [8.16, 2.41, 14.76], [2.25, 6.04, 14.91], [1.67, 8.22, 14.92], [5.08, 4.18, 15.0], [7.59, 0.91, 16.25], [2.12, 3.41, 16.33], [8.04, 4.95, 16.33], [0.97, 0.82, 16.41], [7.19, 7.04, 16.49], [4.24, 2.86, 16.49], [9.32, 7.46, 16.57], [4.94, 7.13, 16.65], [5.46, 1.05, 16.65], [1.28, 5.36, 16.73], [5.21, 4.09, 17.98], [1.28, 2.23, 18.06], [7.9, 2.05, 18.07], [2.51, 6.41, 18.22], [4.43, 0.0, 18.3], [7.39, 4.18, 18.3], [3.4, 1.95, 18.38], [6.88, 6.31, 18.53], [4.63, 6.13, 18.54], [9.57, 4.27, 18.62], [4.64, 3.0, 19.86], [9.3, 7.3, 19.93], [0.97, 1.2, 19.95], [5.47, 0.89, 20.02], [7.58, 1.32, 20.1], [1.69, 5.5, 20.1], [4.94, 7.54, 20.18], [6.76, 3.43, 20.28], [3.79, 4.95, 20.26], [7.17, 7.45, 20.32], [0.86, 4.13, 21.6], [4.24, 0.1, 21.66], [3.63, 2.27, 21.62], [6.6, 5.95, 21.84], [1.46, 2.05, 21.94], [4.39, 6.28, 21.99], [2.23, 6.56, 21.98], [8.14, 1.85, 22.15], [7.59, 4.05, 22.23], [5.08, 16.69, 22.3], [1.68, 4.96, 23.4], [5.14, 7.64, 23.53], [5.14, 0.79, 23.47], [3.86, 4.87, 23.46], [4.19, 2.82, 23.6], [7.16, 7.0, 23.58], [6.36, 3.18, 23.74], [2.01, 2.88, 23.82], [8.5, 5.41, 23.77], [7.1, 1.15, 23.85], [6.74, 12.49, 7.1], [10.09, 8.57, 7.33], [9.63, 10.65, 7.18], [3.48, 14.08, 7.32], [7.4, 10.51, 7.5], [10.37, 14.68, 7.54], [8.29, 15.11, 7.34], [5.25, 10.23, 7.69], [4.71, 12.39, 7.68], [8.1, 8.37, 7.72], [7.58, 13.53, 8.77], [10.99, 15.95, 9.05], [2.12, 9.13, 9.11], [9.82, 13.41, 9.08], [10.17, 11.25, 9.18], [4.25, 15.38, 9.1], [3.41, 11.64, 9.35], [7.91, 11.36, 9.38], [5.47, 13.58, 9.34], [4.27, 9.59, 9.44], [5.19, 16.62, 10.7], [10.14, 14.77, 10.83], [7.88, 14.57, 10.78], [5.48, 10.59, 10.97], [4.45, 12.55, 11.04], [10.34, 8.36, 11.06], [3.4, 14.49, 11.12], [9.85, 10.52, 11.28], [7.6, 10.32, 11.27], [3.67, 8.43, 11.38], [4.63, 15.54, 12.63], [3.4, 11.49, 12.71], [9.84, 13.77, 12.71], [5.46, 13.44, 12.79], [7.59, 13.86, 12.87], [4.63, 9.68, 12.87], [7.9, 11.72, 12.95], [6.74, 15.96, 13.03], [6.74, 9.13, 13.03], [10.15, 11.63, 13.11], [9.7, 16.72, 14.36], [4.24, 12.68, 14.44], [3.66, 14.86, 14.44], [9.57, 10.13, 14.59], [10.35, 14.63, 14.68], [7.39, 10.45, 14.68], [5.21, 10.77, 14.76], [8.16, 14.4, 14.91], [7.59, 16.58, 14.92], [10.99, 12.55, 15.0], [4.63, 9.27, 16.25], [8.04, 11.77, 16.33], [5.08, 13.31, 16.33], [6.88, 9.18, 16.41], [4.24, 15.4, 16.49], [10.15, 11.22, 16.49], [6.36, 15.82, 16.57], [10.85, 15.49, 16.65], [2.51, 9.41, 16.65], [7.19, 13.72, 16.73], [2.25, 12.45, 17.98], [7.19, 10.59, 18.06], [4.94, 10.41, 18.07], [8.42, 14.77, 18.22], [10.35, 8.36, 18.3], [4.43, 12.54, 18.3], [9.32, 10.31, 18.38], [3.93, 14.68, 18.53], [10.54, 14.49, 18.54], [6.62, 12.63, 18.62], [10.56, 11.37, 19.87], [6.35, 15.66, 19.94], [6.89, 9.57, 19.95], [2.52, 9.26, 20.02], [4.63, 9.69, 20.1], [7.61, 13.86, 20.1], [10.86, 15.9, 20.18], [3.81, 11.8, 20.28], [9.71, 13.32, 20.26], [4.22, 15.8, 20.33], [6.8, 12.5, 21.62], [10.15, 8.46, 21.67], [9.56, 10.64, 21.63], [3.65, 14.33, 21.87], [7.39, 10.42, 21.94], [10.31, 14.65, 21.99], [8.15, 14.93, 21.99], [5.22, 10.21, 22.14], [4.64, 12.41, 22.23], [8.03, 8.34, 22.28], [7.62, 13.34, 23.42], [11.06, 16.02, 23.56], [2.15, 9.13, 23.5], [9.79, 13.23, 23.44], [10.15, 11.19, 23.61], [4.22, 15.36, 23.62], [3.42, 11.52, 23.7], [7.95, 11.23, 23.86], [5.56, 13.76, 23.81], [4.13, 9.49, 23.79], [6.59, 8.73, 46.62], [5.35, 7.24, 45.19], [7.25, 6.86, 43.78], [6.6, 8.7, 40.85], [5.36, 7.21, 39.43], [7.26, 6.83, 38.0], [6.6, 8.7, 35.05], [5.36, 7.21, 33.63], [7.26, 6.83, 32.21], [6.6, 8.68, 29.32], [5.36, 7.16, 27.94], [7.27, 6.82, 26.47], [7.18, 12.07, 46.62], [5.94, 10.59, 45.19], [7.84, 10.2, 43.78], [7.2, 12.04, 40.85], [5.95, 10.55, 39.43], [7.86, 10.17, 38.0], [7.2, 12.04, 35.05], [5.95, 10.55, 33.63], [7.86, 10.17, 32.21], [7.2, 12.06, 29.29], [5.98, 10.55, 27.9], [7.85, 10.15, 26.48], [9.74, 9.84, 46.62], [8.5, 8.36, 45.19], [1.54, 7.97, 43.78], [9.76, 9.81, 40.85], [8.51, 8.32, 39.43], [1.55, 7.94, 38.0], [9.76, 9.81, 35.05], [8.51, 8.32, 33.63], [1.55, 7.94, 32.21], [9.75, 9.8, 29.33], [8.52, 8.32, 27.91], [1.56, 7.93, 26.48], [7.77, 15.42, 46.62], [6.53, 13.93, 45.19], [8.43, 13.55, 43.78], [7.79, 15.39, 40.85], [6.54, 13.89, 39.43], [8.45, 13.52, 38.0], [7.79, 15.39, 35.05], [6.54, 13.89, 33.63], [8.45, 13.52, 32.21], [7.8, 15.36, 29.23], [6.52, 13.87, 27.83], [8.45, 13.47, 26.41], [10.34, 13.19, 46.62], [9.09, 11.7, 45.19], [2.13, 11.32, 43.78], [10.35, 13.16, 40.85], [9.1, 11.67, 39.43], [2.14, 11.29, 38.0], [10.35, 13.16, 35.05], [9.1, 11.67, 33.63], [2.14, 11.29, 32.21], [10.36, 13.15, 29.26], [9.09, 11.64, 27.88], [2.14, 11.23, 26.47], [4.03, 10.96, 46.62], [2.78, 9.47, 45.19], [4.69, 9.09, 43.78], [4.04, 10.93, 40.85], [2.8, 9.44, 39.43], [4.7, 9.06, 38.0], [4.04, 10.93, 35.05], [2.8, 9.44, 33.63], [4.7, 9.06, 32.21], [4.04, 10.92, 29.3], [2.78, 9.41, 27.94], [4.71, 9.04, 26.5], [5.41, 2.04, 46.62], [4.16, 0.55, 45.19], [6.07, 0.17, 43.78], [5.42, 2.01, 40.85], [4.18, 0.52, 39.43], [6.08, 0.14, 38.0], [5.42, 2.01, 35.05], [4.18, 0.52, 33.63], [6.08, 0.14, 32.21], [5.44, 1.97, 29.27], [4.2, 0.49, 27.86], [6.09, 0.12, 26.42], [10.93, 16.53, 46.62], [9.68, 15.05, 45.19], [2.72, 14.66, 43.78], [10.94, 16.5, 40.85], [9.69, 15.01, 39.43], [2.73, 14.63, 38.0], [10.94, 16.5, 35.05], [9.69, 15.01, 33.63], [2.73, 14.63, 32.21], [10.96, 16.47, 29.24], [9.72, 14.96, 27.83], [2.73, 14.59, 26.38], [4.62, 14.3, 46.62], [3.38, 12.82, 45.19], [5.28, 12.43, 43.78], [4.63, 14.27, 40.85], [3.39, 12.78, 39.43], [5.29, 12.4, 38.0], [4.63, 14.27, 35.05], [3.39, 12.78, 33.63], [5.29, 12.4, 32.21], [4.64, 14.27, 29.24], [3.42, 12.75, 27.84], [5.29, 12.36, 26.43], [6.0, 5.39, 46.62], [4.76, 3.9, 45.19], [6.66, 3.52, 43.78], [6.01, 5.36, 40.85], [4.77, 3.86, 39.43], [6.67, 3.49, 38.0], [6.01, 5.36, 35.05], [4.77, 3.86, 33.63], [6.67, 3.49, 32.21], [6.04, 5.32, 29.31], [4.81, 3.86, 27.86], [6.69, 3.48, 26.45], [8.56, 3.16, 46.62], [7.32, 1.67, 45.19], [0.35, 1.29, 43.78], [8.58, 3.13, 40.85], [7.33, 1.63, 39.43], [0.37, 1.26, 38.0], [8.58, 3.13, 35.05], [7.33, 1.63, 33.63], [0.37, 1.26, 32.21], [8.61, 3.08, 29.27], [7.33, 1.63, 27.85], [0.37, 1.25, 26.37], [2.26, 0.93, 46.62], [3.97, 16.16, 45.19], [5.87, 15.78, 43.78], [2.27, 0.9, 40.85], [3.98, 16.12, 39.43], [5.89, 15.75, 38.0], [2.27, 0.9, 35.05], [3.98, 16.12, 33.63], [5.89, 15.75, 32.21], [2.27, 0.86, 29.23], [3.97, 16.11, 27.8], [5.9, 15.73, 26.38], [9.15, 6.5, 46.62], [7.91, 5.01, 45.19], [0.95, 4.63, 43.78], [9.17, 6.47, 40.85], [7.92, 4.98, 39.43], [0.96, 4.6, 38.0], [9.17, 6.47, 35.05], [7.92, 4.98, 33.63], [0.96, 4.6, 32.21], [9.17, 6.44, 29.31], [7.96, 4.93, 27.88], [0.98, 4.59, 26.44], [2.85, 4.27, 46.62], [1.6, 2.78, 45.19], [3.51, 2.4, 43.78], [2.86, 4.24, 40.85], [1.61, 2.75, 39.43], [3.52, 2.37, 38.0], [2.86, 4.24, 35.05], [1.61, 2.75, 33.63], [3.52, 2.37, 32.21], [2.88, 4.2, 29.28], [1.65, 2.74, 27.85], [3.54, 2.36, 26.43], [3.44, 7.62, 46.62], [2.19, 6.13, 45.19], [4.1, 5.74, 43.78], [3.45, 7.58, 40.85], [2.2, 6.09, 39.43], [4.11, 5.71, 38.0], [3.45, 7.58, 35.05], [2.2, 6.09, 33.63], [4.11, 5.71, 32.21], [3.45, 7.56, 29.32], [2.22, 6.07, 27.88], [4.13, 5.71, 26.47]], "largest_force_eV_per_A": 0.046}, "notes_on_the_results": {"known_limit": "Where our DFT code holds a lanthanide's 4f shell in the core, it uses pslibrary's PAW files with an added f projector. That projector was set by agreement with VASP, so a repeat in VASP isn't wholly independent. ", "warnings": ["The joined cell has next to no gap in r²SCAN, so the offsets depend on how the states there are filled."]}, "run_times": ["structure search with the learned potential PET-MAD and D3 (380 atoms): 582 s on 16 vCPUs (Intel Xeon).", "r²SCAN+rVV10 potentials and edges of a bulk crystal in our DFT code (40 atoms): 13 s on 16 vCPUs (AMD EPYC).", "HSE06 band edges of a bulk crystal in our DFT code (40 atoms): 102 s on 60 vCPUs (AMD EPYC).", "r²SCAN+rVV10 potentials and edges of a bulk crystal in our DFT code (3 atoms): 9 s on 16 vCPUs (Intel Xeon).", "HSE06 band edges of a bulk crystal in our DFT code (3 atoms): 12 s on 16 vCPUs (Intel Xeon).", "r²SCAN+rVV10 relaxation of a slab in our DFT code, 2 runs (380 atoms): 6,645 to 9,569 s each on 60 vCPUs (AMD EPYC).", "r²SCAN+rVV10 single point of a slab in our DFT code, 2 runs (380 atoms): 8,393 to 14,047 s each on 60 vCPUs (Intel Xeon).", "r²SCAN+rVV10 relaxation of a slab in our DFT code, 2 runs (200 atoms): 1,678 to 2,108 s each on 16 vCPUs (AMD EPYC).", "r²SCAN+rVV10 single point of a slab in our DFT code, 2 runs (200 atoms): 971 to 999 s each on 16 vCPUs (AMD EPYC).", "r²SCAN+rVV10 relaxation of a slab in our DFT code (180 atoms): 37 s on 16 vCPUs (AMD EPYC).", "r²SCAN+rVV10 single point of a slab in our DFT code (180 atoms): 48 s on 16 vCPUs (AMD EPYC)."]}